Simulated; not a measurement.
{"material": "Fm-3m VH₂(111) on R3m InSe(0001)", "family": "metals on semiconductors and insulators", "design": {"substrate": "InSe R3m", "film": "VH2", "fit": 1}, "method": "One abrupt interface between two stoichiometric slabs in vacuum, at 0 K, with the film strained to the substrate. Indices are on the axes of each space group's standard setting. Each crystal was relaxed beforehand in r²SCAN+rVV10 in VASP. The learned potential PET-MAD ranked its faces and endings, and with D3 chose the arrangement, and but for magnetic metals and some other magnets set the film's thinning and inner displacements and each slab's far face, which DFT holds as they are. r²SCAN+rVV10 in our DFT code (PAW, 480 eV, dipole correction) relaxed up to 6 Å on each side of the interface, and the same atoms of each slab alone, for up to three pairs of endings. The values are those of the pair with the highest work of separation less the cost of its two cuts, which is the potential's less what the bare slabs gain in DFT. Band edges are those of the unstrained bulk crystals in HSE06, plus any spin–orbit shift from r²SCAN in VASP, lined up by the atoms' potentials in each slab's middle, and followed to the interface along any field there.", "check_against_measurements": {"summary": "The barriers were compared with published measurements on 249 pairs, whatever face was measured and with a pair's two barriers related by its measured gap, and were 0.45 eV off for electrons and 0.53 for holes (root mean square), with the largest misses on wide gaps. Their differences between two substrates under one metal beat predicting none, though for electrons only narrowly without the gaps of over 5 eV, but those between two metals on one substrate didn't: they were 0.44 eV off against 0.38, though 70% of those measured at 0.2 eV or more had the right sign. The works were compared with those of 62 pairs, mostly from liquid drops on ceramics or glass and then raised by 28% (the median by which the solid metals' calculated surface energies exceed their liquids' measured surface tensions), and were 0.76 J/m² too high on average, most of all on nitrides, SiC and diamond, and their differences were worse than predicting none (1.04 against 0.54 J/m²). The dipole is unchecked. Where two metals' barriers were calculated to differ by 0.65 eV or more, the measured difference was typically a third of that, so a ranking of metals is the calculation's, and may not hold in real contacts. The 25 electron barriers that were calculated at 0.6 eV or less, with 1.5 eV or more for holes, were 0.5 eV too low on average. About a fifth of the library was added after this comparison: most of its magnets, ordered alloys and semimetals, every crystal of over 24 atoms, and those with Pr, Nd or a noble gas. Eleven electron barriers with those metals, seven of them Cr's, were then 0.77 eV off, or 0.43 without Cr on BN, which was 2.2 eV too low. Three more were stopped unfinished.", "properties": {"electron barrier": {"bar": "missed, with an error in a change of substrate of 0.63 eV, against a bar of 0.40 and 1.31 for predicting no change", "least_change_taken_as_resolved": "0.65 eV"}, "hole barrier": {"bar": "missed, with an error in a change of substrate of 0.80 eV, against a bar of 0.40 and 1.71 for predicting no change", "least_change_taken_as_resolved": "0.8 eV"}}, "failed": {"a barrier's change between two metals on one substrate": "an error of 0.44 eV, against a bar of 0.40 and 0.38 for predicting no change", "work of separation": "an error in a change of 1.04 J/m², against a bar of 0.45 and 0.54 for predicting no change"}}, "known_limit": "Against measurements of liquid metals on crystals with a gap, this method's works of separation did worse than predicting no change. They are those of ideal, clean faces, and can be many times the measured ones, above all on diamond, SiC and nitrides. Our DFT code often warns that a k-mesh, which is shifted off Γ, lacks the crystal's symmetry. For 107 bulk crystals with that warning, the HSE06 gaps were within 0.1 eV of VASP's. Its effect on the slabs is untested.", "warnings": ["VH₂ is taken to have no magnetic order, and so has no spin here, whether or not r²SCAN would give it a moment.", "Nothing tests how far the two crystals would react in time, or whether this interface could be grown. Other faces, endings or oxygen contents can give very different values."], "caution": "Some of these results are doubtful; see the notes after them.", "substrate": {"formula": "InSe", "space_group": "R3m", "lattice_lengths_A": [4.022, 4.022, 25.297], "face": "(0001)", "cells_in_the_ending": 1, "outer_planes_before_relaxing": "Se, In at 1.3 Å", "on_the_relaxed_bare_face": "each element's outermost atom lies at a depth of 0.0 Å for Se and 1.3 Å for In", "hse06_gap_eV": 1.12, "r2scan_rvv10_gap_without_spin_orbit_coupling_eV": 0.8, "spin_orbit_coupling_included": true, "bare_ionisation_energy_eV": 5.68, "bare_electron_affinity_eV": 4.55}, "film": {"formula": "VH2", "space_group": "Fm-3m", "lattice_lengths_A": [4.182, 4.182, 4.182], "face": "(111)", "cells_in_the_ending": 1, "outer_planes_before_relaxing": "H, V at 0.6 Å, H at 1.2 Å, H at 2.4 Å", "on_the_relaxed_bare_face": "each element's outermost atom lies at a depth of 0.0 Å for H and 0.8 Å for V", "note": "The lattice lengths are the unstrained crystal's, and the bare levels the strained film's.", "bare_work_function_eV": 4.46}, "fit": "7 cells of VH₂(111) on 4 of InSe(0001), with [12-3] along [1-210], in 56.0 Å² and 132 atoms; the film is strained by +2.8% and +2.8% in the plane and −1.7% along its normal", "values": {"electron_barrier_eV": -0.32, "hole_barrier_eV": 1.44, "work_of_separation_J_per_m2": 0.33, "shortest_distance_across_A": 2.51, "interface_dipole_eV": 0.22}, "standard_errors": {"electron_barrier_eV": 0.32, "hole_barrier_eV": 0.32, "interface_dipole_eV": 0.32}, "definitions": {"electron_barrier_eV": "The substrate's conduction edge less the Fermi level.", "hole_barrier_eV": "The Fermi level less the substrate's valence edge.", "work_of_separation_J_per_m2": "The energy to part the interface into two relaxed slabs, with the film still strained.", "shortest_distance_across_A": "The shortest distance between an atom of the substrate and one of the film.", "interface_dipole_eV": "How far joining raises the film's levels against the substrate's, from where a common vacuum level puts them.", "standard_errors": "Rough allowances for tied endings, a field in a slab, charge in r²SCAN's bands or a semimetal's gap on the k-mesh. They aren't statistical, and leave out the method's own error."}, "search": ["the learned potential PET-MAD, with D3's dispersion, relaxed 32 placings, and has a work of separation of 0.41 J/m² for this one", "InSe ends, before relaxing and in one cell of its face, in Se, In at 1.3 Å", "VH₂ ends, before relaxing and in one cell of its face, in H, V at 0.6 Å, H at 1.2 Å, H at 2.4 Å"], "other_endings": [], "bonding": "shortest distance across 2.51 Å (H–Se, the film's atom first); contacts within 1.17 times their covalent radii and 0.7 Å of both atoms' shortest: V–Se 5.4 per nm² at 2.82–2.99 Å", "structure": {"cell_A": [[8.044, 0.0, 0.0], [-4.022, 6.966, 0.0], [0.0, 0.0, 46.08]], "symbols": "Se In In Se Se In In Se Se In In Se Se In In Se Se In In Se Se In In Se Se In In Se Se In In Se Se In In Se Se In In Se Se In In Se Se In In Se H V H H V H H V H H V H H V H H V H H V H H V H H V H H V H H V H H V H H V H H V H H V H H V H H V H H V H H V H H V H H V H H V H H V H H V H H V H H V H H V H H V H", "substrate_atoms": 48, "positions_from_the_learned_potential_A": [[2.02, 3.49, 6.71], [0.0, 2.33, 7.99], [-0.0, 2.32, 10.78], [4.02, 0.0, 12.05], [-0.0, 2.32, 15.16], [2.01, 1.16, 16.43], [2.01, 1.16, 19.22], [0.0, 2.32, 20.49], [2.01, 1.16, 23.59], [-0.0, 0.01, 24.84], [5.98, 3.34, 27.75], [2.17, 1.24, 28.95], [4.03, 0.01, 6.71], [-2.01, 5.81, 7.99], [-2.01, 5.81, 10.78], [2.01, 3.48, 12.05], [-2.01, 5.81, 15.16], [0.0, 4.64, 16.43], [0.0, 4.64, 19.22], [-2.01, 5.81, 20.49], [-0.0, 4.64, 23.59], [6.03, 3.48, 24.89], [0.07, 0.14, 27.65], [0.08, 4.42, 28.94], [-2.01, 3.49, 6.71], [4.03, 2.33, 7.99], [4.02, 2.32, 10.78], [8.04, 0.0, 12.05], [4.02, 2.32, 15.16], [6.03, 1.16, 16.43], [6.03, 1.16, 19.22], [4.02, 2.32, 20.49], [6.03, 1.16, 23.59], [-0.0, 6.96, 24.82], [2.15, 3.51, 27.58], [5.9, 0.93, 28.95], [0.0, 0.01, 6.71], [2.02, 5.81, 7.99], [2.01, 5.81, 10.78], [6.03, 3.48, 12.05], [2.01, 5.81, 15.16], [4.02, 4.64, 16.43], [4.02, 4.64, 19.22], [2.01, 5.81, 20.49], [4.02, 4.64, 23.59], [2.01, 3.49, 24.81], [-0.07, 6.76, 27.59], [4.06, 4.8, 28.94], [4.69, 1.84, 39.37], [5.84, 3.17, 38.64], [4.11, 3.5, 38.17], [5.84, 3.18, 36.9], [4.11, 3.51, 36.34], [4.69, 1.85, 35.79], [4.1, 3.5, 34.53], [4.68, 1.84, 33.98], [5.84, 3.18, 33.55], [4.67, 1.83, 32.18], [5.83, 3.18, 31.83], [4.12, 3.41, 31.14], [2.39, 3.83, 39.37], [3.54, 5.16, 38.64], [1.82, 5.49, 38.17], [3.54, 5.17, 36.9], [1.81, 5.5, 36.34], [2.39, 3.84, 35.79], [1.81, 5.49, 34.52], [2.39, 3.85, 33.94], [3.52, 5.17, 33.4], [2.38, 3.83, 32.12], [3.58, 5.12, 31.61], [1.84, 5.52, 31.04], [1.82, 0.84, 39.37], [2.97, 2.17, 38.64], [1.24, 2.51, 38.17], [2.96, 2.18, 36.9], [1.24, 2.52, 36.34], [1.82, 0.86, 35.79], [1.26, 2.53, 34.53], [1.83, 0.87, 34.01], [2.98, 2.19, 33.43], [1.82, 0.83, 32.21], [2.93, 2.11, 31.68], [1.21, 2.53, 31.15], [0.09, 5.82, 39.37], [5.26, 0.18, 38.64], [3.54, 0.51, 38.17], [5.26, 0.19, 36.9], [3.54, 0.53, 36.34], [0.09, 5.83, 35.79], [3.54, 0.51, 34.53], [0.1, 5.82, 33.96], [5.26, 0.18, 33.43], [0.13, 5.86, 32.16], [5.35, 0.24, 31.68], [3.59, 0.48, 31.15], [-0.48, 2.83, 39.37], [0.67, 4.16, 38.64], [-1.06, 4.5, 38.17], [0.67, 4.17, 36.9], [-1.06, 4.51, 36.34], [-0.48, 2.85, 35.79], [-1.06, 4.52, 34.54], [-0.46, 2.87, 33.99], [0.69, 4.18, 33.41], [-0.46, 2.89, 32.2], [0.63, 4.21, 31.63], [-1.12, 4.51, 31.2], [2.97, 6.82, 39.37], [0.09, 1.18, 38.64], [6.41, 1.51, 38.17], [0.09, 1.19, 36.9], [6.41, 1.52, 36.34], [2.96, 6.83, 35.79], [6.41, 1.51, 34.54], [2.95, 6.81, 33.97], [0.09, 1.19, 33.54], [3.01, 6.79, 32.16], [0.11, 1.21, 31.82], [6.48, 1.59, 31.27], [-2.78, 4.82, 39.37], [-1.63, 6.15, 38.64], [-3.36, 6.49, 38.17], [-1.63, 6.17, 36.9], [-3.36, 6.5, 36.34], [-2.78, 4.84, 35.79], [-3.37, 6.51, 34.54], [5.23, 4.85, 33.99], [-1.64, 6.17, 33.51], [5.24, 4.84, 32.19], [-1.62, 6.15, 31.79], [-3.33, 6.52, 31.15]], "relaxed_positions_A": [[2.02, 3.49, 6.71], [0.0, 2.33, 7.99], [0.0, 2.32, 10.78], [4.02, 0.0, 12.05], [0.0, 2.32, 15.16], [2.01, 1.16, 16.43], [2.01, 1.16, 19.22], [0.0, 2.32, 20.49], [2.01, 1.16, 23.59], [-0.0, 0.01, 24.84], [6.01, 3.42, 27.74], [2.06, 1.12, 28.88], [4.03, 0.01, 6.71], [-2.01, 5.81, 7.99], [-2.01, 5.81, 10.78], [2.01, 3.48, 12.05], [-2.01, 5.81, 15.16], [0.0, 4.64, 16.43], [0.0, 4.64, 19.22], [-2.01, 5.81, 20.49], [0.0, 4.64, 23.59], [6.03, 3.48, 24.89], [-0.02, 0.01, 27.62], [0.09, 4.5, 28.96], [-2.01, 3.49, 6.71], [4.03, 2.33, 7.99], [4.02, 2.32, 10.78], [8.04, 0.0, 12.05], [4.02, 2.32, 15.16], [6.03, 1.16, 16.43], [6.03, 1.16, 19.22], [4.02, 2.32, 20.49], [6.03, 1.16, 23.59], [-0.0, 6.96, 24.83], [2.09, 3.44, 27.59], [5.94, 1.03, 28.96], [0.0, 0.01, 6.71], [2.02, 5.81, 7.99], [2.01, 5.81, 10.78], [6.03, 3.48, 12.05], [2.01, 5.81, 15.16], [4.02, 4.64, 16.43], [4.02, 4.64, 19.22], [2.01, 5.81, 20.49], [4.02, 4.64, 23.59], [2.01, 3.49, 24.83], [-0.01, 6.82, 27.61], [3.98, 4.71, 28.97], [4.72, 1.85, 39.5], [5.87, 3.17, 38.77], [4.14, 3.51, 38.3], [5.86, 3.19, 37.03], [4.14, 3.52, 36.47], [4.72, 1.86, 35.92], [4.13, 3.52, 34.66], [4.72, 1.85, 34.1], [5.87, 3.19, 33.67], [4.7, 1.86, 32.32], [5.85, 3.21, 31.96], [4.16, 3.45, 31.23], [2.42, 3.84, 39.5], [3.57, 5.16, 38.77], [1.84, 5.5, 38.3], [3.57, 5.18, 37.03], [1.84, 5.51, 36.47], [2.42, 3.85, 35.92], [1.85, 5.52, 34.65], [2.42, 3.87, 34.06], [3.56, 5.19, 33.52], [2.39, 3.88, 32.25], [3.6, 5.15, 31.73], [1.86, 5.55, 31.09], [1.85, 0.85, 39.5], [2.99, 2.18, 38.77], [1.27, 2.51, 38.3], [2.99, 2.19, 37.03], [1.27, 2.52, 36.47], [1.84, 0.86, 35.92], [1.29, 2.56, 34.66], [1.85, 0.89, 34.1], [3.0, 2.21, 33.6], [1.85, 0.88, 32.31], [2.97, 2.19, 31.86], [1.23, 2.57, 31.17], [0.12, 5.83, 39.5], [5.29, 0.19, 38.77], [3.57, 0.52, 38.3], [5.29, 0.2, 37.03], [3.57, 0.53, 36.47], [0.12, 5.84, 35.92], [3.57, 0.53, 34.66], [0.13, 5.84, 34.07], [5.3, 0.2, 33.55], [0.15, 5.9, 32.28], [5.35, 0.27, 31.79], [3.61, 0.55, 31.19], [-0.45, 2.84, 39.5], [0.7, 4.17, 38.77], [-1.03, 4.5, 38.3], [0.69, 4.18, 37.03], [-1.03, 4.51, 36.47], [-0.46, 2.85, 35.92], [-1.03, 4.54, 34.66], [-0.44, 2.89, 34.1], [0.7, 4.2, 33.52], [-0.44, 2.91, 32.32], [0.64, 4.24, 31.74], [-1.12, 4.54, 31.26], [3.0, 6.82, 39.5], [0.12, 1.18, 38.77], [6.44, 1.52, 38.3], [0.12, 1.2, 37.03], [6.44, 1.53, 36.47], [2.99, 6.84, 35.92], [6.45, 1.53, 34.67], [2.98, 6.84, 34.07], [0.12, 1.21, 33.63], [3.03, 6.82, 32.27], [0.13, 1.23, 31.92], [6.5, 1.62, 31.34], [-2.75, 4.83, 39.5], [-1.6, 6.16, 38.77], [-3.33, 6.49, 38.3], [-1.6, 6.17, 37.03], [-3.33, 6.5, 36.47], [-2.75, 4.85, 35.92], [-3.34, 6.52, 34.66], [5.27, 4.86, 34.09], [-1.61, 6.18, 33.62], [5.28, 4.88, 32.31], [-1.6, 6.21, 31.9], [-3.31, 6.54, 31.17]], "largest_force_eV_per_A": 0.066}, "notes_on_the_results": {"warnings": ["The Fermi level has reached r²SCAN's own conduction band, whose carriers hold it back, so the barriers are less sure. The edges are read just behind the relaxed atoms.", "A negative barrier's size isn't reliable, since the edges were corrected after the charge had settled, and the k-mesh misses the band's extremum. It means that there is little or no barrier, and that the other is about the gap."]}, "run_times": ["structure search with the learned potential PET-MAD and D3 (132 atoms): 222 s on 16 vCPUs (AMD EPYC).", "r²SCAN+rVV10 potentials and edges of a bulk crystal in our DFT code (4 atoms): 8 s on 16 vCPUs (Intel Xeon).", "HSE06 band edges of a bulk crystal in our DFT code (4 atoms): 13 s on 16 vCPUs (AMD EPYC).", "r²SCAN+rVV10 relaxation of a slab in our DFT code, 3 runs (48 to 132 atoms): 31 to 310 s each on 16 vCPUs (AMD EPYC).", "r²SCAN+rVV10 single point of a slab in our DFT code, 3 runs (48 to 132 atoms): 69 to 406 s each on 16 vCPUs (AMD EPYC, Intel Xeon)."]}